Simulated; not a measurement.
{"material": "I4₁/a SrZnF₄(001) on I-42d ZnGeP₂(100)", "family": "junctions of semiconductors and insulators", "design": {"substrate": "ZnGeP2", "film": "SrZnF4", "fit": 1}, "method": "One abrupt interface between two stoichiometric slabs in vacuum, at 0 K, with the film strained to the substrate. Indices are on the axes of each space group's standard setting. Each crystal was relaxed beforehand in r²SCAN+rVV10 in VASP. The learned potential PET-MAD ranked its faces and endings, and with D3 chose the arrangement, and but for magnetic metals and some other magnets set the film's thinning and inner displacements and each slab's far face, which DFT holds as they are. r²SCAN+rVV10 in our DFT code (PAW, 480 eV, dipole correction) relaxed up to 6 Å on each side of the interface, and the same atoms of each slab alone, for up to three pairs of endings. The values are those of the pair with the highest work of separation less the cost of its two cuts, which is the potential's less what the bare slabs gain in DFT. Band edges are those of the unstrained bulk crystals in HSE06, plus any spin–orbit shift from r²SCAN in VASP, lined up by the atoms' potentials in each slab's middle, and followed to the interface along any field there.", "check_against_measurements": {"summary": "The valence offsets were compared with published measurements on 103 pairs, whatever face was measured, and the conduction offsets on 40, many of them derived from measured gaps. They were 0.91 and 0.93 eV off (root mean square). Half of the valence offsets were within 0.38 eV, but 19 missed by over 1 eV, and the worst by 3.9 eV. Sorted afterwards, those with a face that is said to be made neutral by a partly filled plane, or with a warning of a field, did no better than predicting no change, and those with a gap of over 6 eV were about 1.2 eV off. The work and the dipole are unchecked. About a fifth of the library was added after this comparison: most of its magnets, ordered alloys and semimetals, every crystal of over 24 atoms, and those with Pr, Nd or a noble gas.", "properties": {"valence offset": {"bar": "missed, with a mean error in a change of 0.92 eV, against a bar of 0.35 and 1.76 for predicting no change", "least_change_taken_as_resolved": "0.95 eV"}, "conduction offset": {"bar": "missed, with a mean error in a change of 0.70 eV, against a bar of 0.35 and 1.42 for predicting no change", "least_change_taken_as_resolved": "0.95 eV"}}}, "warnings": ["Nothing tests how far the two crystals would react in time, or whether this interface could be grown. Other faces, endings or oxygen contents can give very different values."], "caution": "Some of these results are doubtful; see the notes after them.", "substrate": {"formula": "ZnGeP2", "space_group": "I-42d", "lattice_lengths_A": [5.432, 5.432, 10.681], "face": "(100)", "cells_in_the_ending": 1, "outer_planes_before_relaxing": "ZnGe, P₄ at 1.4 Å, Zn₂Ge₂ at 2.7 Å (the cut goes through a plane of Zn₂Ge₂, and leaves it partly filled, with ZnGe)", "on_the_relaxed_bare_face": "each element's outermost atom lies at a depth of 0.0 Å for Ge, 1.3 Å for Zn and 1.5 Å for P", "hse06_gap_eV": 1.87, "r2scan_rvv10_gap_without_spin_orbit_coupling_eV": 1.39, "spin_orbit_coupling_included": true, "bare_ionisation_energy_eV": 4.92, "bare_electron_affinity_eV": 3.06}, "film": {"formula": "SrZnF4", "space_group": "I4_1/a", "lattice_lengths_A": [5.427, 5.427, 11.55], "face": "(001)", "cells_in_the_ending": 1, "outer_planes_before_relaxing": "F₂, SrZn at 1.0 Å, F₂ at 2.0 Å, F₂ at 2.9 Å", "on_the_relaxed_bare_face": "each element's outermost atom lies at a depth of 0.0 Å for F, 0.9 Å for Zn and 1.0 Å for Sr", "note": "The lattice lengths are the unstrained crystal's, and the bare levels the strained film's.", "hse06_gap_eV": 7.66, "r2scan_rvv10_gap_without_spin_orbit_coupling_eV": 5.89, "spin_orbit_coupling_included": true, "bare_ionisation_energy_eV": 10.03, "bare_electron_affinity_eV": 2.38}, "fit": "2 cells of SrZnF₄(001) on 1 of ZnGeP₂(100), with [100] along [010], in 58.0 Å² and 156 atoms; the film is strained by +0.1% and −1.6% in the plane and +0.9% along its normal", "values": {"valence_offset_eV": -6.48, "conduction_offset_eV": -0.69, "work_of_separation_J_per_m2": 0.64, "shortest_distance_across_A": 2.03, "interface_dipole_eV": -1.37, "alignment": "staggered (type II), with the lower conduction edge in SrZnF₄ and the higher valence edge in ZnGeP₂"}, "standard_errors": {}, "definitions": {"valence_offset_eV": "The film's valence edge less the substrate's.", "conduction_offset_eV": "The film's conduction edge less the substrate's.", "work_of_separation_J_per_m2": "The energy to part the interface into two relaxed slabs, with the film still strained.", "shortest_distance_across_A": "The shortest distance between an atom of the substrate and one of the film.", "interface_dipole_eV": "How far joining raises the film's levels against the substrate's, from where a common vacuum level puts them."}, "search": ["the learned potential PET-MAD, with D3's dispersion, relaxed 32 placings of 2 pairs of endings, and has a work of separation of 0.85 J/m² for this one", "ZnGeP₂ ends, before relaxing and in one cell of its face, in ZnGe, P₄ at 1.4 Å, Zn₂Ge₂ at 2.7 Å (the cut goes through a plane of Zn₂Ge₂, and leaves it partly filled, with ZnGe)", "SrZnF₄ ends, before relaxing and in one cell of its face, in F₂, SrZn at 1.0 Å, F₂ at 2.0 Å, F₂ at 2.9 Å"], "other_endings": ["in the same DFT with ZnGeP₂ ending in P₂, Zn₂Ge₂ at 1.4 Å, P₄ at 2.7 Å (the cut goes through a plane of P₄, and leaves it partly filled, with P₂), which ranks 0.08 J/m² behind: valence offset −4.50 eV, conduction offset +1.29 eV, dipole −0.08 eV and work of separation 0.46 J/m², with a bare ionisation energy of 5.61 eV for ZnGeP₂ and F–Zn nearest across (its joined cell's furthest atom, of F, moved 1.25 Å; less sure, for a rearranged joined cell)"], "bonding": "shortest distance across 2.03 Å (F–Ge, the film's atom first); contacts within 1.17 times their covalent radii and 0.7 Å of both atoms' shortest: F–Ge 1.7 per nm² at 2.03 Å, Sr–P 6.9 per nm² at 3.08–3.19 Å", "structure": {"cell_A": [[5.432, 0.0, 0.0], [0.0, 10.681, 0.0], [0.0, 0.0, 60.48]], "symbols": "Zn Ge P P P P Zn Zn Ge Ge P P P P Zn Zn Ge Ge P P P P Zn Zn Ge Ge P P P P Zn Zn Ge Ge P P P P Zn Zn Ge Ge P P P P Zn Zn Ge Ge P P P P Zn Zn Ge Ge P P P P Zn Zn Ge Ge P P P P Zn Ge F F Sr Zn F F F F Sr Zn F F F F Sr Zn F F F F Sr Zn F F F F Sr Zn F F F F Sr Zn F F F F Sr Zn F F F F Sr Zn F F F F Sr Zn F F F F Sr Zn F F F F Sr Zn F F F F Sr Zn F F F F Sr Zn F F F F Sr Zn F F", "substrate_atoms": 72, "positions_from_the_learned_potential_A": [[5.43, 2.69, 9.08], [4.99, 7.4, 7.71], [4.69, 8.71, 9.56], [1.63, 1.21, 9.26], [0.87, 7.12, 9.64], [3.85, 4.24, 9.43], [2.79, 8.0, 10.84], [0.17, 0.05, 10.74], [2.65, 2.67, 10.76], [5.33, 5.35, 10.9], [1.33, 4.01, 12.17], [4.03, 6.64, 12.31], [4.06, 1.31, 12.1], [1.41, 9.37, 12.22], [5.41, 2.64, 13.52], [2.66, 5.29, 13.59], [0.01, 8.02, 13.55], [2.75, 0.02, 13.54], [4.07, 9.35, 14.89], [1.38, 1.34, 14.91], [1.34, 6.68, 14.91], [4.07, 4.01, 14.93], [2.72, 8.01, 16.27], [0.0, 0.0, 16.27], [2.72, 2.67, 16.27], [0.0, 5.34, 16.27], [1.36, 4.01, 17.6], [4.1, 6.68, 17.63], [4.05, 1.34, 17.63], [1.36, 9.35, 17.65], [0.0, 2.67, 18.99], [2.72, 5.34, 18.99], [0.0, 8.01, 18.99], [2.72, 0.0, 18.99], [4.07, 9.35, 20.32], [1.38, 1.34, 20.34], [1.34, 6.68, 20.34], [4.07, 4.01, 20.37], [2.72, 8.01, 21.7], [0.0, 0.0, 21.7], [2.72, 2.67, 21.7], [0.0, 5.34, 21.7], [1.36, 4.01, 23.04], [4.1, 6.68, 23.06], [4.05, 1.34, 23.06], [1.36, 9.35, 23.08], [0.0, 2.67, 24.42], [2.72, 5.34, 24.42], [0.0, 8.01, 24.42], [2.72, 0.0, 24.42], [4.07, 9.35, 25.75], [1.38, 1.34, 25.78], [1.34, 6.68, 25.78], [4.07, 4.01, 25.8], [2.72, 8.0, 27.15], [5.42, 0.01, 27.13], [2.73, 2.66, 27.17], [0.01, 5.33, 27.14], [1.36, 4.01, 28.49], [4.11, 6.66, 28.48], [4.07, 1.32, 28.49], [1.36, 9.36, 28.47], [0.02, 2.63, 29.9], [2.77, 5.32, 29.9], [0.01, 8.04, 29.81], [2.67, 0.02, 29.86], [3.92, 9.2, 31.15], [1.57, 1.47, 31.24], [1.45, 6.85, 31.24], [3.92, 3.81, 31.32], [0.02, 0.0, 31.93], [5.38, 5.32, 31.92], [3.79, 9.26, 52.77], [1.68, 1.39, 52.77], [0.01, 10.67, 51.81], [2.73, 2.66, 51.85], [1.36, 8.91, 50.84], [4.1, 1.74, 50.84], [4.12, 9.8, 49.88], [1.34, 0.86, 49.88], [0.02, 8.0, 48.91], [2.73, 10.67, 48.9], [1.83, 9.31, 47.89], [3.64, 1.35, 47.89], [0.94, 1.32, 47.01], [4.53, 9.34, 47.01], [2.73, 2.66, 45.98], [0.02, 10.67, 45.98], [4.08, 0.86, 44.97], [1.39, 9.8, 44.96], [1.39, 1.79, 44.08], [4.08, 8.87, 44.08], [2.73, 10.67, 43.06], [0.02, 2.66, 43.06], [4.53, 1.33, 42.04], [0.95, 9.33, 42.04], [3.66, 9.33, 41.18], [1.81, 1.33, 41.18], [0.02, 10.67, 40.15], [2.74, 2.66, 40.15], [1.36, 8.87, 39.14], [4.1, 1.79, 39.13], [4.06, 9.77, 38.24], [1.39, 0.89, 38.23], [0.01, 8.01, 37.29], [2.73, 10.67, 37.22], [1.52, 9.58, 36.16], [3.91, 1.1, 36.16], [1.16, 1.48, 35.4], [4.25, 9.18, 35.44], [2.75, 2.58, 33.94], [0.01, 10.65, 34.99], [4.4, 0.85, 33.54], [0.98, 9.68, 33.55], [3.79, 3.92, 52.77], [1.68, 6.74, 52.77], [0.01, 5.33, 51.81], [2.73, 8.0, 51.85], [1.36, 3.57, 50.84], [4.1, 7.09, 50.84], [4.12, 4.46, 49.88], [1.34, 6.2, 49.88], [0.02, 2.66, 48.91], [2.73, 5.33, 48.9], [1.83, 3.97, 47.89], [3.64, 6.69, 47.89], [0.94, 6.66, 47.01], [4.53, 4.0, 47.01], [2.73, 8.0, 45.98], [0.02, 5.33, 45.98], [4.08, 6.2, 44.97], [1.39, 4.46, 44.96], [1.39, 7.13, 44.08], [4.08, 3.53, 44.08], [2.73, 5.33, 43.06], [0.02, 8.0, 43.06], [4.53, 6.67, 42.04], [0.95, 3.99, 42.04], [3.66, 3.99, 41.18], [1.81, 6.67, 41.18], [0.02, 5.33, 40.15], [2.74, 8.0, 40.15], [1.36, 3.53, 39.14], [4.1, 7.13, 39.13], [4.08, 4.45, 38.19], [1.38, 6.2, 38.19], [0.02, 2.65, 37.28], [2.73, 5.33, 37.18], [1.53, 4.24, 36.08], [3.93, 6.42, 36.1], [1.18, 6.84, 35.37], [4.3, 3.84, 35.36], [2.72, 8.07, 33.95], [0.01, 5.34, 35.05], [4.49, 6.25, 33.44], [0.98, 4.53, 33.4]], "relaxed_positions_A": [[5.43, 2.69, 9.08], [4.99, 7.4, 7.71], [4.69, 8.71, 9.56], [1.63, 1.21, 9.26], [0.87, 7.12, 9.64], [3.85, 4.24, 9.43], [2.79, 8.0, 10.84], [0.17, 0.05, 10.74], [2.65, 2.67, 10.76], [5.33, 5.35, 10.9], [1.33, 4.01, 12.17], [4.03, 6.64, 12.31], [4.06, 1.31, 12.1], [1.41, 9.37, 12.22], [5.41, 2.64, 13.52], [2.66, 5.29, 13.59], [0.01, 8.02, 13.55], [2.75, 0.02, 13.54], [4.07, 9.35, 14.89], [1.38, 1.34, 14.91], [1.34, 6.68, 14.91], [4.07, 4.01, 14.93], [2.72, 8.01, 16.27], [0.0, 0.0, 16.27], [2.72, 2.67, 16.27], [0.0, 5.34, 16.27], [1.36, 4.01, 17.6], [4.1, 6.68, 17.63], [4.05, 1.34, 17.63], [1.36, 9.35, 17.65], [0.0, 2.67, 18.99], [2.72, 5.34, 18.99], [0.0, 8.01, 18.99], [2.72, 0.0, 18.99], [4.07, 9.35, 20.32], [1.38, 1.34, 20.34], [1.34, 6.68, 20.34], [4.07, 4.01, 20.37], [2.72, 8.01, 21.7], [0.0, 0.0, 21.7], [2.72, 2.67, 21.7], [0.0, 5.34, 21.7], [1.36, 4.01, 23.04], [4.1, 6.68, 23.06], [4.05, 1.34, 23.06], [1.36, 9.35, 23.08], [0.0, 2.67, 24.42], [2.72, 5.34, 24.42], [0.0, 8.01, 24.42], [2.72, 0.0, 24.42], [4.07, 9.35, 25.75], [1.38, 1.34, 25.78], [1.34, 6.68, 25.78], [4.07, 4.01, 25.8], [2.72, 8.01, 27.13], [5.42, 0.02, 27.12], [2.72, 2.66, 27.15], [0.01, 5.33, 27.13], [1.35, 4.0, 28.49], [4.11, 6.66, 28.48], [4.06, 1.32, 28.5], [1.35, 9.37, 28.47], [0.01, 2.62, 29.89], [2.77, 5.32, 29.86], [0.0, 8.04, 29.8], [2.66, 0.02, 29.86], [3.92, 9.19, 31.16], [1.57, 1.48, 31.27], [1.45, 6.84, 31.24], [3.91, 3.81, 31.34], [-0.0, 0.02, 31.89], [5.38, 5.32, 31.86], [3.79, 9.26, 52.74], [1.68, 1.4, 52.74], [0.01, 10.67, 51.78], [2.73, 2.66, 51.82], [1.35, 8.91, 50.81], [4.1, 1.75, 50.81], [4.12, 9.8, 49.86], [1.34, 0.86, 49.85], [0.01, 8.0, 48.88], [2.73, 10.68, 48.87], [1.83, 9.31, 47.86], [3.64, 1.35, 47.86], [0.94, 1.32, 46.98], [4.52, 9.34, 46.98], [2.73, 2.66, 45.95], [0.02, 10.67, 45.95], [4.07, 0.86, 44.94], [1.38, 9.8, 44.93], [1.38, 1.79, 44.06], [4.07, 8.87, 44.05], [2.73, 10.67, 43.03], [0.02, 2.66, 43.03], [4.52, 1.33, 42.01], [0.94, 9.33, 42.01], [3.66, 9.33, 41.15], [1.81, 1.33, 41.15], [0.02, 10.67, 40.13], [2.73, 2.66, 40.13], [1.36, 8.87, 39.11], [4.1, 1.79, 39.1], [4.04, 9.76, 38.27], [1.41, 0.9, 38.26], [0.01, 8.01, 37.25], [2.73, 10.66, 37.19], [1.49, 9.58, 36.19], [3.9, 1.13, 36.19], [1.16, 1.46, 35.42], [4.2, 9.21, 35.48], [2.72, 2.61, 33.92], [-0.01, 10.66, 34.94], [4.37, 0.88, 33.56], [0.95, 9.63, 33.58], [3.79, 3.92, 52.74], [1.68, 6.74, 52.74], [0.01, 5.33, 51.78], [2.73, 8.0, 51.82], [1.35, 3.57, 50.81], [4.1, 7.09, 50.81], [4.12, 4.46, 49.86], [1.34, 6.2, 49.85], [0.01, 2.66, 48.88], [2.73, 5.33, 48.87], [1.83, 3.97, 47.86], [3.64, 6.69, 47.86], [0.94, 6.66, 46.98], [4.52, 4.0, 46.98], [2.73, 8.0, 45.95], [0.02, 5.33, 45.95], [4.07, 6.2, 44.94], [1.38, 4.46, 44.93], [1.38, 7.13, 44.06], [4.07, 3.53, 44.05], [2.73, 5.33, 43.03], [0.02, 8.0, 43.03], [4.52, 6.67, 42.01], [0.94, 3.99, 42.01], [3.66, 3.99, 41.15], [1.81, 6.67, 41.15], [0.02, 5.33, 40.13], [2.73, 8.0, 40.13], [1.36, 3.53, 39.11], [4.1, 7.13, 39.1], [4.05, 4.44, 38.22], [1.4, 6.21, 38.22], [0.02, 2.66, 37.24], [2.73, 5.33, 37.14], [1.53, 4.23, 36.09], [3.96, 6.42, 36.12], [1.22, 6.82, 35.41], [4.29, 3.86, 35.39], [2.73, 8.06, 33.89], [0.02, 5.35, 34.97], [4.49, 6.29, 33.46], [1.0, 4.52, 33.4]], "largest_force_eV_per_A": 0.043}, "notes_on_the_results": {"known_limit": "Our DFT code often warns that a k-mesh, which is shifted off Γ, lacks the crystal's symmetry. For 107 bulk crystals with that warning, the HSE06 gaps were within 0.1 eV of VASP's. Its effect on the slabs is untested. ", "warnings": ["ZnGeP₂'s bare levels, and so the dipole, are those of its partly filled plane, and may be far from a real surface's. So may the line-up, where the crystals hardly bond."]}, "run_times": ["structure search with the learned potential PET-MAD and D3 (156 atoms): 429 s on 16 vCPUs (AMD EPYC).", "r²SCAN+rVV10 potentials and edges of a bulk crystal in our DFT code, 2 runs (8 to 12 atoms): 5 to 11 s each on 16 vCPUs (AMD EPYC, Intel Xeon).", "HSE06 band edges of a bulk crystal in our DFT code, 2 runs (8 to 12 atoms): 19 to 21 s each on 16 vCPUs (AMD EPYC).", "r²SCAN+rVV10 relaxation of a slab in our DFT code, 5 runs (72 to 156 atoms): 58 to 846 s each on 16 vCPUs (AMD EPYC, Intel Xeon).", "r²SCAN+rVV10 single point of a slab in our DFT code, 5 runs (72 to 156 atoms): 24 to 260 s each on 16 vCPUs (AMD EPYC, Intel Xeon)."]}